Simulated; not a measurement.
{"material": "P-4m2 InGaAs₂(112) [zincblende (110)] on R3m ZrCl₂(0001)", "family": "junctions of semiconductors and insulators", "design": {"substrate": "ZrCl2", "film": "InGaAs2", "fit": 1}, "method": "One abrupt interface between two stoichiometric slabs in vacuum, at 0 K, with the film strained to the substrate. Indices are on the axes of each space group's standard setting. Each crystal was relaxed beforehand in r²SCAN+rVV10 in VASP. The learned potential PET-MAD ranked its faces and endings, and with D3 chose the arrangement, and but for magnetic metals and some other magnets set the film's thinning and inner displacements and each slab's far face, which DFT holds as they are. r²SCAN+rVV10 in our DFT code (PAW, 480 eV, dipole correction) relaxed up to 6 Å on each side of the interface, and the same atoms of each slab alone, for up to three pairs of endings. The values are those of the pair with the highest work of separation less the cost of its two cuts, which is the potential's less what the bare slabs gain in DFT. Band edges are those of the unstrained bulk crystals in HSE06, plus any spin–orbit shift from r²SCAN in VASP, lined up by the atoms' potentials in each slab's middle, and followed to the interface along any field there.", "check_against_measurements": {"summary": "The valence offsets were compared with published measurements on 103 pairs, whatever face was measured, and the conduction offsets on 40, many of them derived from measured gaps. They were 0.91 and 0.93 eV off (root mean square). Half of the valence offsets were within 0.38 eV, but 19 missed by over 1 eV, and the worst by 3.9 eV. Sorted afterwards, those with a face that is said to be made neutral by a partly filled plane, or with a warning of a field, did no better than predicting no change, and those with a gap of over 6 eV were about 1.2 eV off. The work and the dipole are unchecked. About a fifth of the library was added after this comparison: most of its magnets, ordered alloys and semimetals, every crystal of over 24 atoms, and those with Pr, Nd or a noble gas.", "properties": {"valence offset": {"bar": "missed, with a mean error in a change of 0.92 eV, against a bar of 0.35 and 1.76 for predicting no change", "least_change_taken_as_resolved": "0.95 eV"}, "conduction offset": {"bar": "missed, with a mean error in a change of 0.70 eV, against a bar of 0.35 and 1.42 for predicting no change", "least_change_taken_as_resolved": "0.95 eV"}}}, "known_limit": "Our DFT code often warns that a k-mesh, which is shifted off Γ, lacks the crystal's symmetry. For 107 bulk crystals with that warning, the HSE06 gaps were within 0.1 eV of VASP's. Its effect on the slabs is untested.", "warnings": ["InGaAs₂ is a small ordered cell, which stands for a crystal whose mixed atoms are usually disordered. Its gap and band edges may differ from a random one's by a few tenths of an eV.", "Nothing tests how far the two crystals would react in time, or whether this interface could be grown. Other faces, endings or oxygen contents can give very different values."], "caution": "Some of these results are doubtful; see the notes after them.", "substrate": {"formula": "ZrCl2", "space_group": "R3m", "lattice_lengths_A": [3.389, 3.389, 19.423], "face": "(0001)", "cells_in_the_ending": 1, "outer_planes_before_relaxing": "Cl, Zr at 1.7 Å", "on_the_relaxed_bare_face": "each element's outermost atom lies at a depth of 0.0 Å for Cl and 1.7 Å for Zr", "hse06_gap_eV": 1.37, "r2scan_rvv10_gap_without_spin_orbit_coupling_eV": 1.02, "spin_orbit_coupling_included": true, "bare_ionisation_energy_eV": 4.35, "bare_electron_affinity_eV": 2.99}, "film": {"formula": "InGaAs2", "space_group": "P-4m2", "lattice_lengths_A": [4.129, 4.129, 5.929], "face": "(112)", "cells_in_the_ending": 1, "outer_planes_before_relaxing": "InGaAs₂, InGaAs₂ at 2.2 Å", "on_the_relaxed_bare_face": "each element's outermost atom lies at a depth of 0.0 Å for As, 0.7 Å for In and 0.8 Å for Ga", "note": "The lattice lengths are the unstrained crystal's, and the bare levels the strained film's.", "hse06_gap_eV": 0.56, "r2scan_rvv10_gap_without_spin_orbit_coupling_eV": 0.33, "spin_orbit_coupling_included": true, "bare_ionisation_energy_eV": 5.07, "bare_electron_affinity_eV": 4.51}, "fit": "2 cells of InGaAs₂(112) on 10 of ZrCl₂(0001), with [1-10] along [10-10], in 99.5 Å² and 208 atoms; the film is strained by +1.8% and +0.5% in the plane and −0.5% along its normal", "values": {"valence_offset_eV": -0.56, "conduction_offset_eV": -1.37, "work_of_separation_J_per_m2": 0.2, "shortest_distance_across_A": 3.52, "interface_dipole_eV": 0.15, "alignment": "a broken gap (type III), with the lower conduction edge in InGaAs₂ and the higher valence edge in ZrCl₂"}, "standard_errors": {"valence_offset_eV": 0.2, "conduction_offset_eV": 0.2, "interface_dipole_eV": 0.2}, "definitions": {"valence_offset_eV": "The film's valence edge less the substrate's.", "conduction_offset_eV": "The film's conduction edge less the substrate's.", "work_of_separation_J_per_m2": "The energy to part the interface into two relaxed slabs, with the film still strained.", "shortest_distance_across_A": "The shortest distance between an atom of the substrate and one of the film.", "interface_dipole_eV": "How far joining raises the film's levels against the substrate's, from where a common vacuum level puts them.", "standard_errors": "Rough allowances for tied endings, a field in a slab, charge in r²SCAN's bands or a semimetal's gap on the k-mesh. They aren't statistical, and leave out the method's own error."}, "search": ["the learned potential PET-MAD, with D3's dispersion, relaxed 32 placings, and has a work of separation of 0.18 J/m² for this one", "ZrCl₂ ends, before relaxing and in one cell of its face, in Cl, Zr at 1.7 Å", "InGaAs₂ ends, before relaxing and in one cell of its face, in InGaAs₂, InGaAs₂ at 2.2 Å", "InGaAs₂'s indices are on its ordered cell's axes, and its (112) is the (110) face of its parent zincblende"], "other_endings": [], "bonding": "shortest distance across 3.52 Å (As–Cl, the film's atom first); contacts within 1.17 times their covalent radii and 0.7 Å of both atoms' shortest: none", "structure": {"cell_A": [[0.0, 5.87, 0.0], [-16.944, 0.0, 0.0], [0.0, 0.0, 60.48]], "symbols": "Cl Zr Cl Cl Zr Cl Cl Zr Cl Cl Zr Cl Cl Zr Cl Cl Zr Cl Cl Zr Cl Cl Zr Cl Cl Zr Cl Cl Zr Cl Cl Zr Cl Cl Zr Cl Cl Zr Cl Cl Zr Cl Cl Zr Cl Cl Zr Cl Cl Zr Cl Cl Zr Cl Cl Zr Cl Cl Zr Cl Cl Zr Cl Cl Zr Cl Cl Zr Cl Cl Zr Cl Cl Zr Cl Cl Zr Cl Cl Zr Cl Cl Zr Cl Cl Zr Cl Cl Zr Cl Cl Zr Cl Cl Zr Cl Cl Zr Cl Cl Zr Cl Cl Zr Cl Cl Zr Cl Cl Zr Cl Cl Zr Cl Cl Zr Cl Cl Zr Cl As In Ga As As In Ga As As In Ga As As In Ga As As In Ga As As In Ga As As In Ga As As In Ga As As In Ga As As In Ga As As In Ga As As In Ga As As In Ga As As In Ga As As In Ga As As In Ga As As In Ga As As In Ga As As In Ga As As In Ga As As In Ga As As In Ga As", "substrate_atoms": 120, "positions_from_the_learned_potential_A": [[-11.86, 0.98, 6.58], [-11.86, 2.93, 8.29], [-11.86, 0.98, 10.01], [-11.86, 2.93, 13.03], [-13.56, 1.96, 14.74], [-13.56, 0.0, 16.46], [-13.56, 1.96, 19.5], [-11.86, 0.98, 21.22], [-13.56, 1.96, 22.93], [-11.85, 0.98, 25.95], [-11.85, 2.93, 27.67], [-11.85, 0.97, 29.39], [-13.56, 3.91, 6.58], [-13.56, 0.0, 8.29], [-13.56, 3.91, 10.01], [-13.56, -0.0, 13.03], [-15.25, 4.89, 14.74], [-15.25, 2.93, 16.46], [-15.25, 4.89, 19.5], [-13.56, 3.91, 21.22], [-15.25, 4.89, 22.93], [-13.55, 3.92, 25.96], [-13.55, 0.01, 27.67], [-13.55, 3.92, 29.37], [-8.47, 0.98, 6.58], [-8.47, 2.93, 8.29], [-8.47, 0.98, 10.01], [-8.47, 2.93, 13.03], [-10.17, 1.96, 14.74], [-10.17, 0.0, 16.46], [-10.17, 1.96, 19.5], [-8.47, 0.98, 21.22], [-10.17, 1.96, 22.93], [-8.46, 0.97, 25.95], [-8.46, 2.93, 27.67], [-8.46, 0.96, 29.38], [-10.17, 3.91, 6.58], [-10.17, 0.0, 8.29], [-10.17, 3.91, 10.01], [-10.17, -0.0, 13.03], [-11.86, 4.89, 14.74], [-11.86, 2.93, 16.46], [-11.86, 4.89, 19.5], [-10.17, 3.91, 21.22], [-11.86, 4.89, 22.93], [-10.16, 3.91, 25.95], [-10.16, 5.86, 27.67], [-10.16, 3.91, 29.39], [-5.08, 0.98, 6.58], [-5.08, 2.93, 8.29], [-5.08, 0.98, 10.01], [-5.08, 2.93, 13.03], [-6.78, 1.96, 14.74], [-6.78, 0.0, 16.46], [-6.78, 1.96, 19.5], [-5.08, 0.98, 21.22], [-6.78, 1.96, 22.93], [-5.08, 0.97, 25.95], [-5.08, 2.92, 27.67], [-5.08, 0.96, 29.38], [-6.78, 3.91, 6.58], [-6.78, 0.0, 8.29], [-6.78, 3.91, 10.01], [-6.78, -0.0, 13.03], [-8.47, 4.89, 14.74], [-8.47, 2.93, 16.46], [-8.47, 4.89, 19.5], [-6.78, 3.91, 21.22], [-8.47, 4.89, 22.93], [-6.77, 3.9, 25.95], [-6.77, 5.86, 27.67], [-6.77, 3.9, 29.4], [-1.69, 0.98, 6.58], [-1.7, 2.93, 8.29], [-1.69, 0.98, 10.01], [-1.69, 2.93, 13.03], [-3.39, 1.96, 14.74], [-3.39, 0.0, 16.46], [-3.39, 1.96, 19.5], [-1.69, 0.98, 21.22], [-3.39, 1.96, 22.93], [-1.68, 0.97, 25.96], [-1.69, 2.93, 27.68], [-1.7, 0.97, 29.39], [-3.39, 3.91, 6.58], [-3.39, 0.0, 8.29], [-3.39, 3.91, 10.01], [-3.39, 5.87, 13.03], [-5.08, 4.89, 14.74], [-5.08, 2.93, 16.46], [-5.08, 4.89, 19.5], [-3.39, 3.91, 21.22], [-5.08, 4.89, 22.93], [-3.38, 3.9, 25.96], [-3.38, 5.86, 27.67], [-3.38, 3.9, 29.39], [-15.25, 0.98, 6.58], [-15.25, 2.93, 8.29], [-15.25, 0.98, 10.01], [-15.25, 2.93, 13.03], [-0.0, 1.96, 14.74], [-16.94, 0.0, 16.46], [0.0, 1.96, 19.5], [-15.25, 0.98, 21.22], [-16.94, 1.96, 22.93], [-15.24, 0.98, 25.96], [-15.24, 2.94, 27.68], [-15.24, 0.98, 29.4], [-16.94, 3.91, 6.58], [-0.0, 0.0, 8.29], [-16.94, 3.91, 10.01], [-0.0, -0.0, 13.03], [-1.69, 4.89, 14.74], [-1.69, 2.93, 16.46], [-1.69, 4.89, 19.5], [-0.0, 3.91, 21.22], [-1.69, 4.89, 22.93], [-16.94, 3.91, 25.96], [-16.94, 0.0, 27.68], [-16.93, 3.91, 29.4], [-5.21, 2.54, 53.9], [-2.93, 3.65, 53.19], [-15.7, 3.66, 53.11], [-0.72, 2.33, 53.75], [-15.75, 5.56, 51.59], [-5.07, 1.14, 51.65], [-0.83, 1.14, 51.58], [-2.86, 5.57, 51.44], [-0.89, 2.61, 49.55], [-15.62, 4.04, 49.44], [-2.93, 4.06, 49.45], [-4.95, 2.58, 49.42], [-2.99, 5.55, 47.48], [-0.79, 1.13, 47.39], [-5.02, 1.14, 47.4], [-15.53, 5.56, 47.32], [-5.07, 2.61, 45.41], [-2.87, 4.06, 45.32], [-15.58, 4.07, 45.33], [-0.67, 2.62, 45.25], [-15.63, 5.55, 43.34], [-4.96, 1.13, 43.25], [-0.72, 1.14, 43.26], [-2.75, 5.56, 43.18], [-0.77, 2.61, 41.27], [-15.52, 4.06, 41.19], [-2.8, 4.07, 41.19], [-4.84, 2.62, 41.11], [-2.86, 5.55, 39.2], [-0.66, 1.13, 39.12], [-4.89, 1.14, 39.12], [-15.4, 5.56, 39.04], [-4.96, 2.58, 37.1], [-2.77, 4.04, 37.08], [-15.45, 4.06, 37.07], [-0.55, 2.62, 36.97], [-15.52, 5.58, 35.08], [-4.85, 1.16, 34.87], [-0.6, 1.16, 34.94], [-2.64, 5.59, 34.94], [-0.73, 2.35, 32.76], [-7.0, 3.66, 33.32], [-2.69, 3.69, 33.42], [-4.7, 2.56, 32.61], [-13.68, 2.54, 53.9], [-11.4, 3.65, 53.19], [-7.23, 3.66, 53.11], [-9.19, 2.33, 53.75], [-7.28, 5.56, 51.59], [-13.54, 1.14, 51.65], [-9.3, 1.14, 51.58], [-11.34, 5.57, 51.44], [-9.36, 2.61, 49.55], [-7.14, 4.04, 49.44], [-11.4, 4.06, 49.45], [-13.42, 2.58, 49.42], [-11.46, 5.55, 47.48], [-9.26, 1.13, 47.39], [-13.49, 1.14, 47.4], [-7.06, 5.56, 47.32], [-13.55, 2.61, 45.41], [-11.35, 4.06, 45.32], [-7.1, 4.07, 45.33], [-9.14, 2.62, 45.25], [-7.16, 5.55, 43.34], [-13.43, 1.13, 43.25], [-9.19, 1.14, 43.26], [-11.23, 5.56, 43.18], [-9.24, 2.61, 41.27], [-7.05, 4.06, 41.19], [-11.28, 4.07, 41.19], [-13.31, 2.62, 41.11], [-11.33, 5.55, 39.2], [-9.13, 1.13, 39.12], [-13.36, 1.14, 39.12], [-6.93, 5.56, 39.04], [-13.43, 2.58, 37.11], [-11.24, 4.04, 37.08], [-6.98, 4.06, 37.07], [-9.02, 2.61, 36.96], [-7.05, 5.57, 35.07], [-13.32, 1.15, 34.87], [-9.08, 1.15, 34.93], [-11.11, 5.58, 34.94], [-9.22, 2.35, 32.76], [-15.47, 3.66, 33.33], [-11.16, 3.68, 33.42], [-13.18, 2.56, 32.62]], "relaxed_positions_A": [[-11.86, 0.98, 6.58], [-11.86, 2.93, 8.29], [-11.86, 0.98, 10.01], [-11.86, 2.93, 13.03], [-13.56, 1.96, 14.74], [-13.56, 0.0, 16.46], [-13.56, 1.96, 19.5], [-11.86, 0.98, 21.22], [-13.56, 1.96, 22.93], [-11.85, 0.98, 25.97], [-11.85, 2.93, 27.69], [-11.85, 0.98, 29.4], [-13.56, 3.91, 6.58], [-13.56, 0.0, 8.29], [-13.56, 3.91, 10.01], [-13.56, 0.0, 13.03], [-15.25, 4.89, 14.74], [-15.25, 2.93, 16.46], [-15.25, 4.89, 19.5], [-13.56, 3.91, 21.22], [-15.25, 4.89, 22.93], [-13.55, 3.91, 25.97], [-13.55, 0.01, 27.68], [-13.55, 3.93, 29.39], [-8.47, 0.98, 6.58], [-8.47, 2.93, 8.29], [-8.47, 0.98, 10.01], [-8.47, 2.93, 13.03], [-10.17, 1.96, 14.74], [-10.17, 0.0, 16.46], [-10.17, 1.96, 19.5], [-8.47, 0.98, 21.22], [-10.17, 1.96, 22.93], [-8.47, 0.97, 25.97], [-8.47, 2.93, 27.69], [-8.46, 0.96, 29.39], [-10.17, 3.91, 6.58], [-10.17, 0.0, 8.29], [-10.17, 3.91, 10.01], [-10.17, 0.0, 13.03], [-11.86, 4.89, 14.74], [-11.86, 2.93, 16.46], [-11.86, 4.89, 19.5], [-10.17, 3.91, 21.22], [-11.86, 4.89, 22.93], [-10.16, 3.91, 25.97], [-10.16, 5.87, 27.68], [-10.16, 3.91, 29.4], [-5.08, 0.98, 6.58], [-5.08, 2.93, 8.29], [-5.08, 0.98, 10.01], [-5.08, 2.93, 13.03], [-6.78, 1.96, 14.74], [-6.78, 0.0, 16.46], [-6.78, 1.96, 19.5], [-5.08, 0.98, 21.22], [-6.78, 1.96, 22.93], [-5.08, 0.97, 25.97], [-5.08, 2.92, 27.69], [-5.08, 0.96, 29.39], [-6.78, 3.91, 6.58], [-6.78, 0.0, 8.29], [-6.78, 3.91, 10.01], [-6.78, 0.0, 13.03], [-8.47, 4.89, 14.74], [-8.47, 2.93, 16.46], [-8.47, 4.89, 19.5], [-6.78, 3.91, 21.22], [-8.47, 4.89, 22.93], [-6.77, 3.9, 25.97], [-6.77, 5.86, 27.68], [-6.77, 3.9, 29.41], [-1.69, 0.98, 6.58], [-1.7, 2.93, 8.29], [-1.69, 0.98, 10.01], [-1.69, 2.93, 13.03], [-3.39, 1.96, 14.74], [-3.39, 0.0, 16.46], [-3.39, 1.96, 19.5], [-1.69, 0.98, 21.22], [-3.39, 1.96, 22.93], [-1.69, 0.98, 25.97], [-1.69, 2.93, 27.69], [-1.7, 0.97, 29.4], [-3.39, 3.91, 6.58], [-3.39, 0.0, 8.29], [-3.39, 3.91, 10.01], [-3.39, 5.87, 13.03], [-5.08, 4.89, 14.74], [-5.08, 2.93, 16.46], [-5.08, 4.89, 19.5], [-3.39, 3.91, 21.22], [-5.08, 4.89, 22.93], [-3.38, 3.9, 25.97], [-3.38, 5.86, 27.68], [-3.38, 3.91, 29.4], [-15.25, 0.98, 6.58], [-15.25, 2.93, 8.29], [-15.25, 0.98, 10.01], [-15.25, 2.93, 13.03], [0.0, 1.96, 14.74], [-16.94, 0.0, 16.46], [0.0, 1.96, 19.5], [-15.25, 0.98, 21.22], [-16.94, 1.96, 22.93], [-15.24, 0.98, 25.97], [-15.24, 2.94, 27.69], [-15.24, 0.98, 29.41], [-16.94, 3.91, 6.58], [-0.0, 0.0, 8.29], [-16.94, 3.91, 10.01], [0.0, 0.0, 13.03], [-1.69, 4.89, 14.74], [-1.69, 2.93, 16.46], [-1.69, 4.89, 19.5], [0.0, 3.91, 21.22], [-1.69, 4.89, 22.93], [-16.94, 3.91, 25.98], [-16.94, 0.0, 27.69], [-16.93, 3.92, 29.41], [-5.2, 2.55, 53.88], [-2.92, 3.65, 53.17], [-15.7, 3.67, 53.09], [-0.71, 2.34, 53.73], [-15.74, 5.57, 51.57], [-5.07, 1.15, 51.63], [-0.82, 1.15, 51.56], [-2.86, 5.57, 51.42], [-0.88, 2.61, 49.53], [-15.61, 4.05, 49.42], [-2.92, 4.06, 49.43], [-4.95, 2.58, 49.4], [-2.98, 5.55, 47.46], [-0.78, 1.13, 47.37], [-5.01, 1.14, 47.38], [-15.52, 5.56, 47.3], [-5.07, 2.62, 45.39], [-2.87, 4.07, 45.3], [-15.57, 4.08, 45.31], [-0.66, 2.63, 45.23], [-15.62, 5.55, 43.32], [-4.95, 1.13, 43.24], [-0.71, 1.14, 43.24], [-2.75, 5.56, 43.16], [-0.77, 2.62, 41.25], [-15.51, 4.07, 41.17], [-2.8, 4.08, 41.17], [-4.83, 2.63, 41.09], [-2.85, 5.55, 39.18], [-0.65, 1.13, 39.1], [-4.88, 1.14, 39.1], [-15.39, 5.56, 39.02], [-4.96, 2.58, 37.08], [-2.77, 4.04, 37.05], [-15.45, 4.07, 37.05], [-0.54, 2.63, 36.95], [-15.53, 5.57, 35.05], [-4.86, 1.15, 34.84], [-0.6, 1.16, 34.93], [-2.64, 5.59, 34.91], [-0.73, 2.34, 32.75], [-7.0, 3.65, 33.28], [-2.68, 3.68, 33.42], [-4.71, 2.57, 32.61], [-13.68, 2.55, 53.88], [-11.39, 3.65, 53.17], [-7.23, 3.67, 53.09], [-9.18, 2.34, 53.73], [-7.27, 5.57, 51.57], [-13.54, 1.15, 51.63], [-9.3, 1.15, 51.56], [-11.33, 5.57, 51.42], [-9.35, 2.61, 49.53], [-7.14, 4.05, 49.42], [-11.4, 4.06, 49.43], [-13.42, 2.58, 49.4], [-11.45, 5.55, 47.46], [-9.25, 1.13, 47.37], [-13.48, 1.14, 47.38], [-7.05, 5.56, 47.3], [-13.54, 2.62, 45.39], [-11.34, 4.07, 45.3], [-7.1, 4.08, 45.31], [-9.13, 2.63, 45.23], [-7.15, 5.55, 43.32], [-13.42, 1.13, 43.24], [-9.18, 1.14, 43.24], [-11.22, 5.56, 43.16], [-9.24, 2.62, 41.25], [-7.04, 4.07, 41.17], [-11.27, 4.08, 41.17], [-13.31, 2.63, 41.09], [-11.32, 5.55, 39.18], [-9.12, 1.13, 39.1], [-13.35, 1.14, 39.1], [-6.92, 5.56, 39.02], [-13.43, 2.58, 37.09], [-11.24, 4.04, 37.05], [-6.97, 4.07, 37.05], [-9.01, 2.62, 36.95], [-7.06, 5.56, 35.05], [-13.33, 1.15, 34.85], [-9.07, 1.16, 34.93], [-11.11, 5.58, 34.91], [-9.22, 2.33, 32.75], [-15.47, 3.65, 33.29], [-11.16, 3.67, 33.41], [-13.18, 2.56, 32.61]], "largest_force_eV_per_A": 0.027}, "notes_on_the_results": {"warnings": ["In r²SCAN's narrower gaps the two crystals' bands overlap, so charge that passes between them may make the offsets too small."]}, "run_times": ["structure search with the learned potential PET-MAD and D3 (208 atoms): 217 s on 16 vCPUs (Intel Xeon).", "r²SCAN+rVV10 potentials and edges of a bulk crystal in our DFT code, 2 runs (3 to 4 atoms): 5 to 6 s each on 16 vCPUs (AMD EPYC).", "HSE06 band edges of a bulk crystal in our DFT code, 2 runs (3 to 4 atoms): 7 to 15 s each on 16 vCPUs (AMD EPYC, Intel Xeon).", "r²SCAN+rVV10 relaxation of a slab in our DFT code (208 atoms): 740 s on 60 vCPUs (Intel Xeon).", "r²SCAN+rVV10 single point of a slab in our DFT code (208 atoms): 319 s on 60 vCPUs (Intel Xeon).", "r²SCAN+rVV10 relaxation of a slab in our DFT code, 2 runs (88 to 120 atoms): 128 to 186 s each on 16 vCPUs (Intel Xeon).", "r²SCAN+rVV10 single point of a slab in our DFT code, 2 runs (88 to 120 atoms): 71 to 91 s each on 16 vCPUs (Intel Xeon)."]}